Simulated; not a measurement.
{"subject": "Segregation of B to the Σ13 (510)[001] symmetric tilt boundary of W (bcc)", "series": ["Guests at the Σ13 (510)[001] symmetric tilt boundary of W (bcc), in which the guest changes", "B at the grain boundaries of W (bcc), in which the boundary changes", "B at the Σ13 (510)[001] symmetric tilt boundary of bcc metals, in which the host changes"], "method": "Plane-wave PAW r²SCAN, at a cutoff of 330 eV, with no spin–orbit coupling, zero-point energy or entropy. The periodic cell has 126 sites and one guest for every 0.77 nm² of the boundary, 9.4 Å from its images. Its size is fixed, and its second boundary, whose atoms are held, is 13.3 Å away. The learned potential PET-MAD proposed forms at the boundary from 62 starts. r²SCAN relaxed 2 of those forms, mostly the likeliest to be lowest. The perfect crystal, in a cell of 128 sites, was searched likewise. The starts had the guest both on sites and in holes, and an atom that it replaces goes to the perfect crystal. A guest beside a vacancy wasn't tried, and a large one may lie lower there. Relaxations ran to 0.015 eV/Å, looser than the program's default, on 6 k-points with a Gaussian smearing of 0.25 eV. Each energy is a single point on 30 k-points, at a smearing of 0.15 eV, with a search for lower electronic states, extrapolated to no smearing. In those the program solves a few k-points and interpolates to the rest, which isn't its default, and the search's trials take a coarser mesh. The other cells' meshes are about as dense. The other methods are such single points on r²SCAN's lowest structures, scaled to their own volume of W: PBEsol (330 eV, lengths × 0.9952) and RPBE (330 eV, lengths × 1.0091). Neighbours are an element's atoms up to 1.25 times as far as its nearest. A segregation energy is a form's energy less that of the guest's lowest form in the perfect crystal, so a negative one means that the boundary binds it. Whether the guest would dissolve or precipitate isn't tested.", "known_errors": "In our tests on 14 cases in metals, twice the area moved the lowest segregation energy by 0.04 eV on average (6% of the mean size, and at most 0.20 eV), and the change in the work of separation by 0.05 eV on average (5% of the mean size, and at most 0.39 eV). Harder searches on other potentials found a form over 0.05 eV lower, in the bulk or at the boundary, in none of 40 random cases, and on the faces in 1 of 40.", "lab_check": "This sort missed its lab check, of segregation energies in metals. Differences between guests' enthalpies in one metal were off by 0.43 eV, or 139% of their measured size. The median of three of our higher-energy boundaries stood for a polycrystal. Ours is the lowest site's energy at 0 K, while a measurement is made hot, and averages over many sites.", "clean_boundary": {"method": "r²SCAN", "crystal": "bcc", "sigma": 13, "disorientation_deg": 22.62, "energy_J_m2": 2.472, "excess_volume_A": 0.27, "work_of_separation_J_m2": 5.96, "roomiest_hole_radius_A": 2.35, "roomiest_hole_radius_in_the_bulk_A": 1.77, "repeat_in_coincidence_cells": 1, "found_by": "A search of 2,259 trials on interatomic potentials, ranked by the learned PET-MAD, varied the grains' slide, the boundary's number of atoms and its repeat, at the crystal's composition. r²SCAN relaxed the lowest candidates, and this is the lowest of those that ended soundly, or the simplest that ties with it."}, "in_the_perfect_crystal": [{"form": "interstitial", "r²SCAN": {"nearest_site_of_the_clean_cell_A": 1.58, "guest_to_neighbours_A": {"W": [1.97, 1.97, 2.21, 2.21, 2.21, 2.21]}, "guest_Voronoi_volume_A3": 9.6, "largest_move_of_the_host_A": 0.38, "guest_Bader_charge_e": -1.28}}, {"form": "in place of W", "r²SCAN": {"site_without_the_guest": {"neighbours": "14 W at a mean 2.92 Å", "Voronoi_volume_A3": 15.9}, "guest_off_that_site_A": 0.76, "guest_to_neighbours_A": {"W": [2.35, 2.35, 2.36, 2.36, 2.44]}, "guest_Voronoi_volume_A3": 14.9, "largest_move_of_the_host_A": 0.03, "guest_Bader_charge_e": -0.77, "above_the_lowest_eV": 0.6}}], "at_the_boundary": [{"form": "interstitial, on the plane", "such_places_per_nm2": 3.91, "r²SCAN": {"nearest_site_of_the_clean_cell_A": 2.34, "guest_to_neighbours_A": {"W": [2.36, 2.36, 2.38, 2.39, 2.39, 2.39, 2.39, 2.39]}, "guest_Voronoi_volume_A3": 11.2, "largest_move_of_the_host_A": 0.07, "guest_Bader_charge_e": -1.18, "segregation_energy_eV": -4.81}}], "lowest_form": {"segregation_energy_eV": {"r²SCAN": -4.81, "PBEsol": -4.68, "RPBE": -4.37}, "agreement": "The methods agree on the sign. In r²SCAN, PBEsol and RPBE the boundary binds the guest. They span 0.44 eV, or 9% of the largest."}, "cohesion": {"method": "The cell is parted at the weakest cut that was found for the clean boundary (others may be as weak) by 13 Å of vacuum, with a dipole correction, and relaxed. The change in the work of separation is the guest's energy on the faces less that in its lowest form at the boundary (Rice and Wang's measure), so a positive one strengthens it and a negative one embrittles it. This is ideal brittle parting, with no plasticity, and it matters only as far as the guest gathers there. r²SCAN relaxed 3 of the potential's forms on the faces.", "lab_check": "This sort passed its lab check, of the sign of a guest's effect on cohesion in metals. Most of those measurements are loose, and the size of the change is unchecked.", "doubts": ["Some of these results are doubtful; see the notes after them."], "with_the_guest_in_its_lowest_form_on_or_just_under_either_face": {"form": "added, in the outermost plane of a face", "r²SCAN": {"guest_to_neighbours_A": {"W": [2.21, 2.21, 2.3, 2.3, 2.35]}, "largest_move_of_the_host_A": 0.22, "guest_Bader_charge_e": -1.05, "change_in_work_function_eV": 0.02, "segregation_energy_eV": -4.09}, "change_in_work_of_separation_eV_per_guest": {"r²SCAN": 0.71, "PBEsol": 0.72, "RPBE": 0.65}, "at_this_coverage": {"r²SCAN": {"J_m2": 0.15, "percent_of_the_clean_work": 2.5}}, "agreement": "The methods agree on the sign. In r²SCAN, PBEsol and RPBE it raises the work of separation of the boundary. They span 0.07 eV, or 10% of the largest."}, "with_the_guest_left_where_that_cut_finds_it": "the same form", "notes_on_the_results": {"doubts": ["The host's moves on the faces count from a stored cell, which moves by up to 0.3 Å with no guest."]}}, "structure": {"about": "The lowest form at the boundary, relaxed in r²SCAN, in Å, from the guest outwards. The boundary is normal to z.", "cell": [[4.753, 8.079, 0.0], [-4.753, 8.079, 0.0], [0.0, 0.0, 26.636]], "atoms": "B 0.00 0.00 0.00; W 1.59 -1.75 0.00; W -1.59 -1.75 0.01; W 1.58 1.22 -1.30; W -1.58 1.22 1.30; W 1.59 1.22 1.30; W -1.59 1.22 -1.30; W 0.00 -0.65 2.30; W 0.00 -0.65 -2.30; W 0.00 3.06 0.00; W 0.00 2.55 -3.01; W 0.00 2.55 3.01; W -3.17 -0.64 2.27; W 3.17 -0.64 -2.27; W -3.18 -0.64 -2.27; W 3.18 -0.64 2.26; W 0.00 -3.62 -1.64; W 0.00 -3.62 1.64; W 1.59 0.65 -4.22; W -1.59 0.65 4.22; W -1.59 0.65 -4.22; W 1.59 0.65 4.22; W -1.59 -2.44 3.52; W 1.59 -2.44 3.52; W 1.59 -2.44 -3.52; W -1.59 -2.44 -3.52; W -1.58 4.44 1.64; W 1.58 4.44 1.64; W -1.58 4.44 -1.64; W 1.58 4.44 -1.64; W 3.17 2.56 -3.01; W -3.17 2.56 3.01; W 3.18 2.56 3.01; W -3.18 2.56 -3.01; W -1.59 -5.01 0.00; W 1.59 -5.01 0.00; W 0.00 -1.21 5.41; W 0.00 -1.21 -5.41; W 0.00 6.25 0.00; W 1.58 3.78 -4.81; W -1.58 3.78 4.81; W 1.59 3.78 4.81; W -1.59 3.78 -4.81; W 0.00 1.91 -6.05; W 0.00 1.91 6.05; W -3.17 -1.21 5.41; W 3.17 -1.21 -5.41; W -3.17 -1.21 -5.41; W 3.17 -1.21 5.41; W 0.00 -4.29 4.81; W 0.00 -4.29 -4.81; W 0.00 5.63 3.52; W 0.00 5.63 -3.52; W 0.00 -6.84 1.28; W -0.01 -6.84 -1.28; W -3.17 1.91 6.05; W 3.17 1.91 -6.05; W -3.17 1.91 -6.05; W 3.17 1.91 6.05; W 1.58 0.04 -7.28; W -1.58 0.04 7.28; W -1.59 0.04 -7.28; W 1.59 0.04 7.28; W 1.58 -3.06 -6.67; W -1.59 -3.06 -6.67; W -1.58 -3.06 6.67; W 1.59 -3.06 6.67; W 0.00 5.02 -6.67; W 0.00 5.02 6.67; W 0.00 -7.44 -4.22; W 0.00 -7.44 4.22; W 1.58 3.16 -7.93; W -1.58 3.16 7.93; W 1.58 3.16 7.93; W -1.59 3.16 -7.93; W 0.00 -1.83 -8.53; W 0.00 -1.83 8.53; W 0.00 1.31 -9.11; W 0.00 1.31 9.11; W 3.17 -1.83 -8.53; W -3.17 -1.83 -8.53; W -3.17 -1.83 8.53; W 3.17 -1.83 8.53; W 0.00 -4.92 7.93; W 0.00 -4.92 -7.93; W 3.17 1.31 -9.11; W -3.17 1.31 9.11; W 3.17 1.31 9.11; W -3.17 1.31 -9.11; W 1.58 -0.60 -10.32; W -1.58 -0.60 10.32; W -1.59 -0.60 -10.32; W 1.59 -0.60 10.32; W 1.58 -3.68 -9.82; W -1.59 -3.68 -9.82; W -1.58 -3.68 9.82; W 1.59 -3.68 9.82; W 0.00 4.40 -9.81; W 0.00 4.40 9.81; W 0.00 -8.04 -7.28; W 0.00 -8.04 7.28; W 1.58 2.60 -11.07; W -1.59 2.60 -11.07; W 1.58 2.60 11.07; W -1.59 2.60 11.07; W 0.00 -2.49 -11.69; W 0.00 -2.49 11.69; W 0.00 0.73 -12.03; W 0.00 0.73 12.03; W 0.00 -5.48 -11.07; W 0.00 -5.48 11.07; W 3.17 -2.49 -11.69; W -3.17 -2.49 -11.69; W 3.17 -2.49 11.69; W -3.17 -2.49 11.69; W 3.17 0.73 -12.03; W -3.17 0.73 -12.03; W 3.17 0.73 12.03; W -3.17 0.73 12.03; W 0.00 7.48 -10.32; W 0.00 7.48 10.32; W 1.58 -1.10 -13.32; W -1.58 -1.10 -13.32; W 0.00 3.77 -13.32; W 1.58 -4.31 -13.32; W -1.59 -4.31 -13.32; W 0.00 6.98 -13.32"}, "run_times": ["relaxations with the learned potential PET-MAD, which propose the guest's sites, 4 runs (126 to 128 atoms): 77 to 195 s each on 16 vCPUs (AMD EPYC, Intel Xeon).", "r²SCAN relaxation, 13 runs (125 to 129 atoms): 105 to 1,834 s each on 8 vCPUs (AMD EPYC, Intel Xeon).", "r²SCAN single point, with a search for lower electronic states, in the DFT code, 3 runs (128 to 129 atoms): 31 to 38 s each on one H200.", "PBEsol stresses of the perfect crystal, for its lattice, in the DFT code (1 atoms): 4 s on 16 vCPUs (AMD EPYC).", "PBEsol single point, with a search for lower electronic states, in the DFT code, 2 runs (128 to 129 atoms): 14 to 17 s each on one H200.", "RPBE stresses of the perfect crystal, for its lattice, in the DFT code (1 atoms): 5 s on 16 vCPUs (AMD EPYC).", "RPBE single point, with a search for lower electronic states, in the DFT code, 2 runs (128 to 129 atoms): 12 to 17 s each on one H200.", "r²SCAN single point, with a search for lower electronic states, in the DFT code, 3 runs (126 to 127 atoms): 778 to 1,074 s each on 16 vCPUs (AMD EPYC 9755, Intel Xeon, Intel Xeon 6975P-C).", "PBEsol single point, with a search for lower electronic states, in the DFT code, 2 runs (126 to 127 atoms): 290 to 309 s each on 16 vCPUs (AMD EPYC).", "RPBE single point, with a search for lower electronic states, in the DFT code, 2 runs (126 to 127 atoms): 271 to 601 s each on 16 vCPUs (AMD EPYC, Intel Xeon).", "r²SCAN single point, with a search for lower electronic states, in the DFT code, 2 runs (127 atoms): 64 to 67 s each on one H100.", "PBEsol single point, with a search for lower electronic states, in the DFT code, 2 runs (126 to 127 atoms): 40 to 42 s each on one H100.", "RPBE single point, with a search for lower electronic states, in the DFT code, 2 runs (126 to 127 atoms): 28 to 38 s each on one H100."]}